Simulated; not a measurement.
{"material": "Pmmn Ag₃Sn(100) on C2/m BaBiO₃(001)", "family": "metals on semiconductors and insulators", "design": {"substrate": "BaBiO3", "film": "Ag3Sn", "fit": 1}, "method": "One abrupt interface between two stoichiometric slabs in vacuum, at 0 K, with the film strained to the substrate. Indices are on the axes of each space group's standard setting. Each crystal was relaxed beforehand in r²SCAN+rVV10 in VASP. The learned potential PET-MAD ranked its faces and endings, and with D3 chose the arrangement, and but for magnetic metals and some other magnets set the film's thinning and inner displacements and each slab's far face, which DFT holds as they are. r²SCAN+rVV10 in our DFT code (PAW, 480 eV, dipole correction) relaxed up to 6 Å on each side of the interface, and the same atoms of each slab alone, for up to three pairs of endings. The values are those of the pair with the highest work of separation less the cost of its two cuts, which is the potential's less what the bare slabs gain in DFT. Band edges are those of the unstrained bulk crystals in HSE06, plus any spin–orbit shift from r²SCAN in VASP, lined up by the atoms' potentials in each slab's middle, and followed to the interface along any field there.", "check_against_measurements": {"summary": "The barriers were compared with published measurements on 249 pairs, whatever face was measured and with a pair's two barriers related by its measured gap, and were 0.45 eV off for electrons and 0.53 for holes (root mean square), with the largest misses on wide gaps. Their differences between two substrates under one metal beat predicting none, though for electrons only narrowly without the gaps of over 5 eV, but those between two metals on one substrate didn't: they were 0.44 eV off against 0.38, though 70% of those measured at 0.2 eV or more had the right sign. The works were compared with those of 62 pairs, mostly from liquid drops on ceramics or glass and then raised by 28% (the median by which the solid metals' calculated surface energies exceed their liquids' measured surface tensions), and were 0.76 J/m² too high on average, most of all on nitrides, SiC and diamond, and their differences were worse than predicting none (1.04 against 0.54 J/m²). The dipole is unchecked. Where two metals' barriers were calculated to differ by 0.65 eV or more, the measured difference was typically a third of that, so a ranking of metals is the calculation's, and may not hold in real contacts. The 25 electron barriers that were calculated at 0.6 eV or less, with 1.5 eV or more for holes, were 0.5 eV too low on average. About a fifth of the library was added after this comparison: most of its magnets, ordered alloys and semimetals, every crystal of over 24 atoms, and those with Pr, Nd or a noble gas. Eleven electron barriers with those metals, seven of them Cr's, were then 0.77 eV off, or 0.43 without Cr on BN, which was 2.2 eV too low. Three more were stopped unfinished.", "properties": {"electron barrier": {"bar": "missed, with an error in a change of substrate of 0.63 eV, against a bar of 0.40 and 1.31 for predicting no change", "least_change_taken_as_resolved": "0.65 eV"}, "hole barrier": {"bar": "missed, with an error in a change of substrate of 0.80 eV, against a bar of 0.40 and 1.71 for predicting no change", "least_change_taken_as_resolved": "0.8 eV"}}, "failed": {"a barrier's change between two metals on one substrate": "an error of 0.44 eV, against a bar of 0.40 and 0.38 for predicting no change", "work of separation": "an error in a change of 1.04 J/m², against a bar of 0.45 and 0.54 for predicting no change"}}, "warnings": ["Spin–orbit coupling may close or invert BaBiO₃'s gap, which these edges don't allow for, so they may be out by a few tenths of an eV.", "Nothing tests how far the two crystals would react in time, or whether this interface could be grown. Other faces, endings or oxygen contents can give very different values."], "caution": "Some of these results are doubtful; see the notes after them.", "substrate": {"formula": "BaBiO3", "space_group": "C2/m", "lattice_lengths_A": [10.615, 6.133, 6.196], "face": "(001)", "cells_in_the_ending": 2, "outer_planes_before_relaxing": "Bi, O₂ at 0.9 Å, Ba₂O₄ at 1.4 Å, Bi₂ at 2.5 Å", "on_the_relaxed_bare_face": "each element's outermost atom lies at a depth of 0.0 Å for Bi, 0.7 Å for O and 1.1 Å for Ba", "hse06_gap_eV": 0.59, "r2scan_rvv10_gap_without_spin_orbit_coupling_eV": 0.24, "spin_orbit_coupling_included": true, "bare_ionisation_energy_eV": 3.84, "bare_electron_affinity_eV": 3.25}, "film": {"formula": "Ag3Sn", "space_group": "Pmmn", "lattice_lengths_A": [4.764, 6.022, 5.165], "face": "(100)", "cells_in_the_ending": 1, "outer_planes_before_relaxing": "Ag₃Sn, Ag₃Sn at 2.4 Å", "on_the_relaxed_bare_face": "each element's outermost atom lies at a depth of 0.0 Å for Sn and 0.2 Å for Ag", "note": "The lattice lengths are the unstrained crystal's, and the bare levels the strained film's.", "bare_work_function_eV": 4.49}, "fit": "2 cells of Ag₃Sn(100) on 2 of BaBiO₃(001), with [010] along [010], in 65.1 Å² and 140 atoms; the film is strained by +2.8% and +1.8% in the plane and −2.1% along its normal", "values": {"electron_barrier_eV": 0.11, "hole_barrier_eV": 0.48, "work_of_separation_J_per_m2": 0.76, "shortest_distance_across_A": 2.0, "interface_dipole_eV": 1.13}, "standard_errors": {}, "definitions": {"electron_barrier_eV": "The substrate's conduction edge less the Fermi level.", "hole_barrier_eV": "The Fermi level less the substrate's valence edge.", "work_of_separation_J_per_m2": "The energy to part the interface into two relaxed slabs, with the film still strained.", "shortest_distance_across_A": "The shortest distance between an atom of the substrate and one of the film.", "interface_dipole_eV": "How far joining raises the film's levels against the substrate's, from where a common vacuum level puts them."}, "search": ["the learned potential PET-MAD, with D3's dispersion, relaxed 32 placings, and has a work of separation of 0.88 J/m² for this one", "BaBiO₃(001) is made neutral by a partly filled outer plane, and ends, before relaxing and in 2 cells of its face, in Bi, O₂ at 0.9 Å, Ba₂O₄ at 1.4 Å, Bi₂ at 2.5 Å", "Ag₃Sn ends, before relaxing and in one cell of its face, in Ag₃Sn, Ag₃Sn at 2.4 Å"], "other_endings": [], "bonding": "shortest distance across 2.00 Å (Sn–O, the film's atom first); contacts within 1.17 times their covalent radii and 0.7 Å of both atoms' shortest: Sn–O 1.5 per nm² at 2.00 Å, Ag–O 3.1 per nm² at 2.34–2.35 Å, Ag–Bi 4.6 per nm² at 2.93–3.13 Å, Ag–Ba 1.5 per nm² at 3.39 Å, Sn–Ba 1.5 per nm² at 3.43 Å", "structure": {"cell_A": [[3.068, 5.31, 0.0], [-9.191, 5.31, 0.0], [0.0, 0.0, 50.4]], "symbols": "Bi O O Ba Ba O O O O Bi Bi O O O O Ba Ba O O Bi Bi O O Ba Ba O O O O Bi Bi O O O O Ba Ba O O Bi Bi O O Ba Ba O O O O Bi Bi O O O O Ba Ba O O Bi Bi O O Ba Ba O O O O Bi Bi O O O O Ba Ba O O Bi Bi O O Ba Ba O O O O Bi Bi O O O O Ba Ba O O Bi Ag Ag Ag Sn Ag Ag Ag Sn Ag Ag Ag Sn Ag Ag Ag Sn Ag Ag Ag Sn Ag Ag Ag Sn Ag Ag Ag Sn Ag Ag Ag Sn Ag Ag Ag Sn Ag Ag Ag Sn", "substrate_atoms": 100, "positions_from_the_learned_potential_A": [[-5.9, 6.88, 7.08], [-0.72, 0.74, 7.75], [-4.17, 5.95, 7.63], [-2.46, 8.42, 8.16], [-0.23, 3.38, 8.14], [-2.85, 3.33, 8.46], [-6.97, 5.79, 8.48], [-5.45, 8.48, 8.32], [-1.29, 5.94, 8.42], [-2.92, 5.17, 9.37], [-5.91, 10.45, 9.26], [-0.06, 1.66, 10.39], [-4.65, 4.53, 10.37], [-3.14, 7.02, 10.39], [1.5, 4.32, 10.1], [-5.92, 6.99, 10.67], [0.21, 6.84, 10.46], [-1.66, 4.42, 10.93], [-4.8, 9.72, 10.86], [-2.87, 8.74, 11.88], [0.15, 3.4, 11.82], [-7.21, 7.71, 12.81], [-1.08, 7.71, 12.81], [-2.92, 5.23, 13.17], [-9.05, 5.23, 13.17], [0.39, 5.14, 13.39], [-4.25, 7.71, 13.39], [-5.74, 5.14, 13.39], [-1.19, 2.4, 13.39], [-2.92, 1.69, 14.39], [-5.98, 7.0, 14.39], [-6.22, 8.85, 15.4], [-1.58, 6.28, 15.4], [-3.16, 3.54, 15.4], [-7.71, 6.28, 15.4], [-5.98, 3.45, 15.62], [0.15, 3.45, 15.62], [-1.68, 0.97, 15.97], [-4.75, 6.28, 15.97], [-2.94, 5.24, 16.92], [-9.07, 5.24, 16.92], [-4.19, 9.5, 17.86], [-1.13, 4.19, 17.86], [-2.96, 1.71, 18.22], [-6.02, 7.02, 18.22], [0.35, 1.62, 18.44], [-4.29, 4.2, 18.44], [-2.71, 6.93, 18.44], [1.84, 4.2, 18.44], [0.11, 3.48, 19.44], [-6.02, 3.48, 19.44], [-6.27, 5.34, 20.45], [-1.62, 2.76, 20.45], [-0.14, 5.34, 20.45], [-4.69, 8.07, 20.45], [-2.95, 5.25, 20.67], [-6.01, 10.56, 20.67], [1.34, 2.77, 21.02], [-4.79, 2.77, 21.02], [-2.98, 1.72, 21.97], [-6.04, 7.03, 21.97], [-4.23, 5.99, 22.91], [1.9, 5.99, 22.91], [0.06, 3.51, 23.27], [-6.07, 3.51, 23.27], [-5.82, 8.73, 23.49], [-1.27, 5.99, 23.49], [-2.76, 3.42, 23.49], [-7.4, 5.99, 23.49], [-6.06, 10.58, 24.5], [-3.0, 5.27, 24.5], [-3.24, 7.13, 25.5], [1.4, 4.56, 25.5], [-0.18, 1.82, 25.5], [-4.73, 4.56, 25.5], [-3.0, 1.73, 25.72], [-6.06, 7.04, 25.72], [-7.9, 4.56, 26.08], [-1.77, 4.56, 26.08], [0.02, 3.5, 27.0], [-6.07, 3.52, 26.99], [-4.25, 2.7, 27.95], [-7.35, 7.96, 28.24], [-6.12, 10.54, 28.47], [-3.03, 5.33, 28.24], [-5.94, 5.27, 28.49], [-1.21, 2.29, 28.4], [0.03, 5.17, 28.47], [-4.41, 7.74, 28.54], [-6.06, 7.03, 29.66], [-3.03, 1.78, 29.54], [-2.57, 3.87, 30.53], [-7.7, 6.24, 30.71], [-6.01, 8.74, 30.85], [-2.05, 6.72, 30.55], [0.21, 3.39, 30.51], [-6.39, 3.71, 30.64], [-4.83, 5.93, 31.24], [1.33, 5.89, 31.02], [-2.89, 5.39, 31.87], [0.26, 3.25, 43.06], [-1.19, 5.9, 43.06], [-2.76, 3.17, 43.06], [1.82, 5.89, 43.32], [-1.23, 7.66, 40.77], [0.35, 5.04, 40.78], [-1.23, 2.29, 40.78], [-2.72, 4.97, 40.78], [0.3, 3.24, 38.44], [-1.2, 5.87, 38.44], [-2.72, 3.21, 38.44], [1.84, 5.89, 38.44], [-1.19, 7.66, 36.22], [0.46, 4.95, 36.2], [-1.14, 2.25, 36.18], [-2.79, 5.03, 36.09], [0.15, 3.34, 33.87], [-0.99, 5.93, 34.02], [-2.7, 3.1, 33.95], [1.64, 6.01, 32.99], [-4.33, 5.91, 43.06], [-5.78, 8.56, 43.06], [-7.35, 5.83, 43.06], [-2.77, 8.55, 43.32], [-5.83, 10.31, 40.77], [-4.24, 7.69, 40.78], [-5.82, 4.94, 40.78], [-7.31, 7.63, 40.78], [-4.3, 5.89, 38.44], [-5.79, 8.52, 38.44], [-7.32, 5.86, 38.44], [-2.75, 8.54, 38.44], [-5.73, 10.25, 35.72], [-4.35, 7.67, 36.12], [-5.88, 5.01, 36.16], [-7.25, 7.57, 35.79], [-5.1, 6.24, 33.78], [-6.15, 8.82, 33.16], [-7.81, 6.16, 33.04], [-2.76, 8.55, 33.97]], "relaxed_positions_A": [[-5.9, 6.88, 7.08], [-0.72, 0.74, 7.75], [-4.17, 5.95, 7.63], [-2.46, 8.42, 8.16], [-0.23, 3.38, 8.14], [-2.85, 3.33, 8.46], [-6.97, 5.79, 8.48], [-5.45, 8.48, 8.32], [-1.29, 5.94, 8.42], [-2.92, 5.17, 9.37], [-5.91, 10.45, 9.26], [-0.06, 1.66, 10.39], [-4.65, 4.53, 10.37], [-3.14, 7.02, 10.39], [1.5, 4.32, 10.1], [-5.92, 6.99, 10.67], [0.21, 6.84, 10.46], [-1.66, 4.42, 10.93], [-4.8, 9.72, 10.86], [-2.87, 8.74, 11.88], [0.15, 3.4, 11.82], [-7.21, 7.71, 12.81], [-1.08, 7.71, 12.81], [-2.92, 5.23, 13.17], [-9.05, 5.23, 13.17], [0.39, 5.14, 13.39], [-4.25, 7.71, 13.39], [-5.74, 5.14, 13.39], [-1.19, 2.4, 13.39], [-2.92, 1.69, 14.39], [-5.98, 7.0, 14.39], [-6.22, 8.85, 15.4], [-1.58, 6.28, 15.4], [-3.16, 3.54, 15.4], [-7.71, 6.28, 15.4], [-5.98, 3.45, 15.62], [0.15, 3.45, 15.62], [-1.68, 0.97, 15.97], [-4.75, 6.28, 15.97], [-2.94, 5.24, 16.92], [-9.07, 5.24, 16.92], [-4.19, 9.5, 17.86], [-1.13, 4.19, 17.86], [-2.96, 1.71, 18.22], [-6.02, 7.02, 18.22], [0.35, 1.62, 18.44], [-4.29, 4.2, 18.44], [-2.71, 6.93, 18.44], [1.84, 4.2, 18.44], [0.11, 3.48, 19.44], [-6.02, 3.48, 19.44], [-6.27, 5.34, 20.45], [-1.62, 2.76, 20.45], [-0.14, 5.34, 20.45], [-4.69, 8.07, 20.45], [-2.95, 5.25, 20.67], [-6.01, 10.56, 20.67], [1.34, 2.77, 21.02], [-4.79, 2.77, 21.02], [-2.98, 1.72, 21.97], [-6.04, 7.03, 21.97], [-4.23, 5.99, 22.91], [1.9, 5.99, 22.91], [0.06, 3.51, 23.27], [-6.07, 3.51, 23.27], [-5.82, 8.73, 23.49], [-1.27, 5.99, 23.49], [-2.76, 3.42, 23.49], [-7.4, 5.99, 23.49], [-6.06, 10.58, 24.5], [-3.0, 5.27, 24.5], [-3.24, 7.13, 25.5], [1.4, 4.56, 25.5], [-0.18, 1.82, 25.5], [-4.73, 4.56, 25.5], [-3.0, 1.73, 25.72], [-6.06, 7.04, 25.72], [-7.9, 4.56, 26.08], [-1.77, 4.56, 26.08], [0.03, 3.5, 27.0], [-6.08, 3.53, 26.99], [-4.26, 2.7, 27.93], [-7.36, 7.97, 28.24], [-6.11, 10.54, 28.5], [-3.02, 5.33, 28.25], [-5.95, 5.28, 28.45], [-1.22, 2.3, 28.39], [-0.01, 5.18, 28.48], [-4.39, 7.75, 28.51], [-6.06, 7.03, 29.66], [-3.04, 1.78, 29.53], [-2.58, 3.85, 30.56], [-7.7, 6.24, 30.68], [-5.99, 8.75, 30.82], [-2.01, 6.71, 30.58], [0.19, 3.39, 30.51], [-6.37, 3.71, 30.62], [-4.83, 5.93, 31.21], [1.38, 5.9, 30.93], [-2.9, 5.4, 31.89], [0.27, 3.23, 43.08], [-1.18, 5.88, 43.08], [-2.75, 3.15, 43.08], [1.83, 5.87, 43.34], [-1.22, 7.64, 40.79], [0.36, 5.02, 40.81], [-1.22, 2.26, 40.8], [-2.71, 4.95, 40.81], [0.31, 3.22, 38.46], [-1.19, 5.84, 38.46], [-2.72, 3.19, 38.46], [1.85, 5.86, 38.46], [-1.2, 7.63, 36.21], [0.46, 4.93, 36.23], [-1.16, 2.26, 36.21], [-2.76, 4.98, 36.09], [0.18, 3.3, 33.9], [-0.95, 5.88, 34.03], [-2.68, 3.05, 33.94], [1.63, 5.99, 32.91], [-4.32, 5.89, 43.08], [-5.77, 8.54, 43.08], [-7.34, 5.81, 43.08], [-2.76, 8.53, 43.34], [-5.82, 10.29, 40.79], [-4.23, 7.67, 40.81], [-5.82, 4.92, 40.8], [-7.3, 7.61, 40.81], [-4.29, 5.87, 38.46], [-5.78, 8.5, 38.46], [-7.31, 5.84, 38.46], [-2.74, 8.52, 38.46], [-5.71, 10.25, 35.8], [-4.31, 7.64, 36.12], [-5.83, 4.98, 36.18], [-7.21, 7.54, 35.83], [-5.16, 6.27, 33.76], [-6.13, 8.85, 33.16], [-7.85, 6.13, 33.02], [-2.76, 8.56, 33.98]], "largest_force_eV_per_A": 0.027}, "notes_on_the_results": {"known_limit": "Against measurements of liquid metals on crystals with a gap, this method's works of separation did worse than predicting no change. They are those of ideal, clean faces, and can be many times the measured ones, above all on diamond, SiC and nitrides. Our DFT code often warns that a k-mesh, which is shifted off Γ, lacks the crystal's symmetry. For 107 bulk crystals with that warning, the HSE06 gaps were within 0.1 eV of VASP's. Its effect on the slabs is untested. ", "warnings": ["BaBiO₃'s bare levels, and so the dipole, are those of its partly filled plane, and may be far from a real surface's. So may the line-up, where the crystals hardly bond."]}, "run_times": ["structure search with the learned potential PET-MAD and D3 (140 atoms): 291 s on 16 vCPUs (AMD EPYC).", "r²SCAN+rVV10 potentials and edges of a bulk crystal in our DFT code (10 atoms): 6 s on 16 vCPUs (Intel Xeon).", "HSE06 band edges of a bulk crystal in our DFT code (10 atoms): 16 s on 16 vCPUs (AMD EPYC).", "r²SCAN+rVV10 relaxation of a slab in our DFT code, 3 runs (40 to 140 atoms): 81 to 709 s each on 16 vCPUs (Intel Xeon).", "r²SCAN+rVV10 single point of a slab in our DFT code (140 atoms): 401 s on 60 vCPUs (Intel Xeon).", "r²SCAN+rVV10 single point of a slab in our DFT code, 2 runs (40 to 100 atoms): 65 to 396 s each on 16 vCPUs (Intel Xeon)."]}